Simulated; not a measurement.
{"series": "Adsorption of the hydrides of Ge, As, Se and Br on bare monoclinic ZrO₂(-111)", "what_changes": "the element", "about": "These values are gathered from the members' own records, and the series may have further members that aren't given here. A pair of members is compared in the methods that have both. The methods disagree on it if two put it in opposite orders, each by more than any stated margin, and it's otherwise too close to tell if one is within that margin. Signs are counted likewise. A percentage is null where the mean size is within the margin. Agreement between methods doesn't show that they're right.", "quantities": [{"quantity": "adsorption energy, in eV", "methods_and_checks": ["Plane-wave PAW DFT, with one adsorbate in a periodic slab's cell. A learned potential proposed the poses, r²SCAN+rVV10 relaxed the best, and the other functionals took its lowest structure, which they relaxed again on metals and left as it was elsewhere, so another form may be lower in them. Each value is for the lowest structure found in which the adsorbate stays whole, counted from the clean slab and the free adsorbate, and is negative for binding. A member that reacted in every start, or in effect in its lowest structure, is missing. Reactions weren't searched for and no barrier was calculated, so a member with no remark on a lower product may be only metastable too. Members can also differ in their cell, as each one's coverage shows, and unlike surfaces in their slab's thickness and in how fully they're ended."], "members": [{"member": "GeH4", "note": "0.8 per nm²; H partly bonded to the surface's Zr at 2.49 Å; its class is unchecked against measurements", "r²SCAN+rVV10": -0.45, "rev-vdW-DF2": -0.37, "RPBE-D3": -0.39, "HSE06-D3": -0.54, "ωB97M-V": -0.49}, {"member": "AsH3", "note": "0.8 per nm²; As bonded to the surface's Zr at 3.02 Å; its class is unchecked against measurements", "r²SCAN+rVV10": -0.59, "rev-vdW-DF2": -0.5, "RPBE-D3": -0.52, "HSE06-D3": -0.73, "ωB97M-V": -0.63}, {"member": "H2Se", "note": "0.8 per nm²; Se bonded to the surface's Zr at 3.12 Å; the search also met a lower product of a reaction, at -1.66 eV in r²SCAN+rVV10; its class is unchecked against measurements", "r²SCAN+rVV10": -0.67, "rev-vdW-DF2": -0.57, "RPBE-D3": -0.51, "HSE06-D3": -0.75, "ωB97M-V": -0.64}, {"member": "HBr", "note": "0.8 per nm²; Br bonded to the surface's Zr at 3.09 Å; the search also met a lower product of a reaction, at -2.24 eV in r²SCAN+rVV10; its class is unchecked against measurements", "r²SCAN+rVV10": -0.47, "rev-vdW-DF2": -0.39, "RPBE-D3": -0.33, "HSE06-D3": -0.51, "ωB97M-V": -0.48}], "agreement": {"margin": 0.05, "all methods": {"on_each_member's_sign": {"agree": 4, "disagree": 0}, "on_each_pair's_order": {"agree": 4, "disagree": 0, "too_close_to_tell": 2}}, "rev-vdW-DF2 against r²SCAN+rVV10": {"on_each_member's_sign": {"agree": 4, "disagree": 0}, "on_each_pair's_order": {"agree": 5, "disagree": 0, "too_close_to_tell": 1}, "mean_difference": 0.0875, "mean_absolute_difference_as_percent_of_the_mean_size": 16.1, "mean_absolute_difference_in_changes_between_members_as_percent_of_their_mean_size": 9.0}, "RPBE-D3 against r²SCAN+rVV10": {"on_each_member's_sign": {"agree": 4, "disagree": 0}, "on_each_pair's_order": {"agree": 4, "disagree": 0, "too_close_to_tell": 2}, "mean_difference": 0.107, "mean_absolute_difference_as_percent_of_the_mean_size": 19.7, "mean_absolute_difference_in_changes_between_members_as_percent_of_their_mean_size": 47.4}, "HSE06-D3 against r²SCAN+rVV10": {"on_each_member's_sign": {"agree": 4, "disagree": 0}, "on_each_pair's_order": {"agree": 4, "disagree": 0, "too_close_to_tell": 2}, "mean_difference": -0.0875, "mean_absolute_difference_as_percent_of_the_mean_size": 16.1, "mean_absolute_difference_in_changes_between_members_as_percent_of_their_mean_size": 39.7}, "ωB97M-V against r²SCAN+rVV10": {"on_each_member's_sign": {"agree": 4, "disagree": 0}, "on_each_pair's_order": {"agree": 4, "disagree": 0, "too_close_to_tell": 2}, "mean_difference": -0.015, "mean_absolute_difference_as_percent_of_the_mean_size": 5.5, "mean_absolute_difference_in_changes_between_members_as_percent_of_their_mean_size": 30.8}}}]}